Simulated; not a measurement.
{"formula": "K3Cm(AsO4)2", "space_group": "P2_1/m", "property": "magnetic ordering temperature, exchange couplings and magnons", "method": {"name": "r²SCAN fit to collinear orders' energies, with a classical Monte Carlo", "program": "The DFT code and UppASD 6.0.2", "known_error": "Our tests had too few crystals with such spins to give its error."}, "notes": ["These values belong to the calculated collinear order, which may well not be the real one, and another order would have others.", "The couplings are from the energies of collinear orders, with the relaxed crystal held. 14 runs were made, in cells of up to 56 atoms. The k-meshes have 12 to 24 points.", "The Curie–Weiss temperature is much rougher than an ordering temperature, and can have the wrong sign where couplings compete.", "With the same couplings, quantum spins S would have mean-field and Curie–Weiss temperatures (S + 1)/S times as large as these classical ones.", "The remaining notes are on the crystal's structure and ground state.", "Nearly all the compounds of Cm from which the hull is built are copies of like elements' compounds, so a missing competing phase is likelier than usual.", "The gap in r²SCAN is typically 20 to 30% too narrow, by our tests.", "With spin–orbit coupling a gap in r²SCAN is usually too narrow, so it needn't be nearer the real one than the gap without.", "r²SCAN can choose the wrong magnetic order, or give one to a crystal that really has none."], "caution": "Some of these results are doubtful; see the notes after them.", "structure": {"cell": {"a": 7.557, "b": 5.883, "c": 9.827, "beta": 91.18}, "sites": [["K", "2e", 0.0069, 0.25, 0.1931], ["K", "2e", 0.3055, 0.25, 0.9166], ["K", "2e", 0.8647, 0.25, 0.5895], ["Cm", "2e", 0.5082, 0.25, 0.2882], ["As", "2e", 0.3106, 0.25, 0.5735], ["As", "2e", 0.7402, 0.25, 0.9139], ["O", "2e", 0.2085, 0.25, 0.4183], ["O", "2e", 0.5286, 0.25, 0.5395], ["O", "2e", 0.6795, 0.25, 0.0788], ["O", "2e", 0.9595, 0.25, 0.8974], ["O", "4f", 0.2537, 0.0169, 0.6639], ["O", "4f", 0.3466, 0.5157, 0.1629]], "relaxed_in": "r²SCAN", "starting_structure": "a guess, made by putting other elements into another crystal's structure, with its cell estimated from like compounds, by learned potentials and a fit to DFT's volumes"}, "values": {"neel_temperature_K": null}, "ground_state": {"method": "r²SCAN", "program": "dft", "energy_above_hull_meV_per_atom": 0, "magnetic_order": "antiferromagnetic", "kind_of_order_is_decided_in_this_method": false}, "notes_on_the_results": {"notes": ["Because of the f moments of Cm, none of the figures below is given as a value.", "They are fitted to E = −Σ J e·e over pairs of unit vectors, so a positive J favours parallel spins. There are 5 couplings, out to 8.9 Å, which take in those of longer bonds. Of the couplings, 2 are too small to tell from none, and taken as none. The fit misses the energies by 0.00 meV per spin, where those energies span 0.51 meV per spin. The spins are Cm 7.0 μB, by the orders' net moments. Spin–orbit coupling is left out, and the functional describes the f moments of Cm badly, so what follows may be far from the truth. One of the orders lies 0.10 meV per spin below the calculated order.", "The chief couplings in meV, each with the first atom's number of such neighbours and how their spins lie: Cm–Cm −0.03 (2 at 5.10 Å, opposed), −0.15 (2 at 5.88 Å, parallel), −0.17 (2 at 6.38 Å, opposed).", "All of one atom's couplings add up to: Cm +0.10 meV. In such a sum each counts as positive where it favours this order. In the model, parallel spins lie 0.40 meV per spin above this order, with the structure held.", "Cooled in UppASD, the model ends in a spiral or canted state, 0.13 meV per spin below this order. That gain is 72.0% of the cooled state's energy. In that state the Cm–Cm pairs at 5.88 Å that are parallel in this order have a mean cosine of −0.77, and the Cm–Cm pairs at 6.38 Å that are opposed in this order have a mean cosine of −0.34.", "In a classical Monte Carlo (UppASD) the cooled state orders at 0.32 K, against 1.4 K in mean field. That state isn't the collinear order that was calculated. In one direction its order has next to no stiffness, since its layers or chains are hardly coupled or since couplings cancel, and a lone layer or chain of such spins never quite orders. So the Monte Carlo's figure is only an estimate: the temperature at which the order spreads across the finite sample that was simulated, or across one of its layers. Whether and where the real crystal orders would depend on its anisotropy and on quantum fluctuations, which are left out. The Curie–Weiss temperature is −2.7 K for these classical spins.", "The remaining notes are on the crystal's structure and ground state.", "The magnetic order is undecided, since the lowest states are too close to rank with confidence.", "The gap depends on the order: in r²SCAN and on the same k-points, another state, with a net moment of 7.0 μB per formula unit, has a gap that is 0.11 eV narrower."]}, "run_times": {"this_property": ["r²SCAN single point, 14 runs (spin-polarised): from 25 s (28 atoms, 24 k-points) to 2.6 min (56 atoms, 18 k-points) on 16 vCPUs, summing to 17 min.", "UppASD, classical Heisenberg Monte Carlo temperature scan with the model's ground state (2 spins and 6 couplings per cell, supercells of some thousands of spins): 55 s on 16 vCPUs (AMD EPYC).", "Together these used 4.7 vCPU-hours."]}}